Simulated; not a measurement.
{"formula": "Y3MnGaS7", "space_group": "P6_3", "property": "surface energy and band edges", "of": {"face": "(0 0 0 1)", "terminations": ["S, with 3 Y at 1.29 Å beneath it as cut", "Ga, with Mn at 0.64 Å and 3 S at 0.98 Å beneath it as cut"]}, "method": {"name": "r²SCAN on a slab", "program": "dft"}, "notes": ["The cut isn't flat, but goes round some atoms.", "The slab's two sides differ, so its energy and stress are their means, and any pair of numbers is in the order of the terminations.", "The slab is bare and stoichiometric. A learned potential (PET-OMat) chose its cut.", "The remaining notes are on the crystal's structure and ground state.", "r²SCAN can choose the wrong magnetic order, or give one to a crystal that really has none."], "caution": "Some of these results are doubtful; see the notes after them.", "values": {"mean_surface_energy_J_per_m2": null, "ionisation_energy_eV": null, "electron_affinity_eV": null}, "structure": {"cell": {"a": 9.693, "c": 6.147}, "sites": [["Y", "6c", 0.1516, 0.3794, 0], ["Mn", "2a", 0, 0, 0.3211], ["Ga", "2b", "1/3", "2/3", 0.4251], ["S", "2b", "1/3", "2/3", 0.7907], ["S", "6c", 0.0912, 0.5724, 0.2658], ["S", "6c", 0.1044, 0.2425, 0.587]], "relaxed_in": "r²SCAN", "starting_structure": "a guess, made by putting other elements into another crystal's structure, and relaxing or resizing it with learned potentials", "slab": {"atoms": 72, "thickness_A": 18.4, "surface_cell": {"a": 9.69, "b": 9.69, "gamma": 120.0}}}, "ground_state": {"method": "r²SCAN", "program": "dft", "energy_above_hull_meV_per_atom": 12, "magnetic_order": "antiferromagnetic"}, "notes_on_the_results": {"notes": ["As cut, the slab has an electric field inside, from a polar cut or from charge that passes between its sides, and it wasn't relaxed. Another termination of this face needn't have one. Such a field tilts a slab's levels, and makes its energy depend on its thickness. So its figures are unreliable, and none is given as a value.", "The cut breaks 7.4 Y–S (2.79 to 2.99 Å), 3.7 Mn–S (2.62 Å) and 2.5 Ga–S (2.25 Å) bonds per nm², besides 3.7 Y–Mn (3.39 Å) and 1.2 Mn–Mn (3.07 Å) contacts, for the two new faces together.", "The remaining notes are on the crystal's structure and ground state.", "Without a U, the gap in r²SCAN of a compound with moments on an open d shell can be several times too narrow."], "on_the_method": {"known_error": "None applies, since it gives no value."}}, "run_times": {"this_property": ["The learned potential PET-OMat, first guess at the structure, which DFT may not use (24 atoms): 10 s on 4 vCPUs (AMD EPYC).", "The learned potential PET-OMat, screening and relaxations of candidate slabs, 6 runs: from 57 s (at most 96 atoms, 1 face) to 8.2 min (at most 96 atoms, 12 faces) on 16 vCPUs (AMD EPYC), summing to 20 min.", "r²SCAN single point, 21 runs (spin-polarised): from 18 s (24 atoms, 36 k-points) to 15 min (120 atoms, 6 k-points, cell with vacuum) on 16 vCPUs (Intel Xeon), summing to 66 min.", "r²SCAN single point, 2 runs (120 atoms, 30 k-points, spin-polarised, cell with vacuum): 14 to 15 min each on 32 vCPUs (Intel Xeon).", "r²SCAN relaxation in a fixed cell, 6 runs (spin-polarised, cell with vacuum): from 69 s (48 atoms, 6 k-points, 5 steps) to 8.4 min (120 atoms, 8 k-points, 6 steps) on 16 vCPUs (Intel Xeon), summing to 24 min.", "r²SCAN single point with band energies, 4 runs (spin-polarised): from 21 s (24 atoms, 36 k-points, bands at 1 k-point) to 24 min (120 atoms, 10 k-points, bands at 17 k-points, cell with vacuum) on 16 vCPUs (Intel Xeon), summing to 41 min.", "HSE06 single point with band energies (24 atoms, 36 k-points, bands at 3 k-points, spin-polarised): 5.2 min on 16 vCPUs (Intel Xeon).", "HSE06 single point, 2 runs (spin-polarised, cell with vacuum): 3.6 min (48 atoms, 4 k-points) and 4.9 min (72 atoms, 2 k-points) on 16 vCPUs (Intel Xeon).", "Together these used 60 vCPU-hours.", "These runs were for 7 cuts of its faces together."]}}